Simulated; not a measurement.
{"series": "Adsorption of chlorinating gases on a free monolayer of WSe₂", "what_changes": "the gas", "about": "These values are gathered from the members' own records, and the series may have further members that aren't given here. A pair of members is compared in the methods that have both. The methods disagree on it if two put it in opposite orders, each by more than any stated margin, and it's otherwise too close to tell if one is within that margin. Signs are counted likewise. A percentage is null where the mean size is within the margin. Agreement between methods doesn't show that they're right.", "quantities": [{"quantity": "adsorption energy, in eV", "methods_and_checks": ["Plane-wave PAW DFT, with one adsorbate in a periodic slab's cell. A learned potential proposed the poses, r²SCAN+rVV10 relaxed the best, and the other functionals took its lowest structure, which they relaxed again on metals and left as it was elsewhere, so another form may be lower in them. Each value is for the lowest structure found in which the adsorbate stays whole, counted from the clean slab and the free adsorbate, and is negative for binding. A member that reacted in every start, or in effect in its lowest structure, is missing. Reactions weren't searched for and no barrier was calculated, so a member with no remark on a lower product may be only metastable too. Members can also differ in their cell, as each one's coverage shows, and unlike surfaces in their slab's thickness and in how fully they're ended."], "members": [{"member": "HCl", "note": "0.7 per nm²; hydrogen-bonded; its class is unchecked against measurements", "r²SCAN+rVV10": -0.16, "rev-vdW-DF2": -0.16, "RPBE-D3": -0.2, "HSE06-D3": -0.25, "ωB97M-V": -0.16}, {"member": "Cl2", "note": "0.7 per nm²; Cl partly bonded to the surface's Se at 2.83 Å; its class is unchecked against measurements", "r²SCAN+rVV10": -0.29, "rev-vdW-DF2": -0.31, "RPBE-D3": -0.29, "HSE06-D3": -0.34, "ωB97M-V": -0.14}, {"member": "BCl3", "note": "0.7 per nm²; no bond to the surface; its class is unchecked against measurements", "r²SCAN+rVV10": -0.36, "rev-vdW-DF2": -0.34, "RPBE-D3": -0.41, "HSE06-D3": -0.59, "ωB97M-V": -0.45}], "agreement": {"margin": 0.05, "all methods": {"on_each_member's_sign": {"agree": 3, "disagree": 0}, "on_each_pair's_order": {"agree": 1, "disagree": 0, "too_close_to_tell": 2}}, "rev-vdW-DF2 against r²SCAN+rVV10": {"on_each_member's_sign": {"agree": 3, "disagree": 0}, "on_each_pair's_order": {"agree": 2, "disagree": 0, "too_close_to_tell": 1}, "mean_difference": 0.0, "mean_absolute_difference_as_percent_of_the_mean_size": 4.9, "mean_absolute_difference_in_changes_between_members_as_percent_of_their_mean_size": 20.0}, "RPBE-D3 against r²SCAN+rVV10": {"on_each_member's_sign": {"agree": 3, "disagree": 0}, "on_each_pair's_order": {"agree": 3, "disagree": 0}, "mean_difference": -0.03, "mean_absolute_difference_as_percent_of_the_mean_size": 11.1, "mean_absolute_difference_in_changes_between_members_as_percent_of_their_mean_size": 25.0}, "HSE06-D3 against r²SCAN+rVV10": {"on_each_member's_sign": {"agree": 3, "disagree": 0}, "on_each_pair's_order": {"agree": 3, "disagree": 0}, "mean_difference": -0.123, "mean_absolute_difference_as_percent_of_the_mean_size": 45.7, "mean_absolute_difference_in_changes_between_members_as_percent_of_their_mean_size": 90.0}, "ωB97M-V against r²SCAN+rVV10": {"on_each_member's_sign": {"agree": 3, "disagree": 0}, "on_each_pair's_order": {"agree": 2, "disagree": 0, "too_close_to_tell": 1}, "mean_difference": 0.02, "mean_absolute_difference_as_percent_of_the_mean_size": 29.6, "mean_absolute_difference_in_changes_between_members_as_percent_of_their_mean_size": 120.0}}}]}